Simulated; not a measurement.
{"material": "Im-3m V(100) on I4/mmm Sr₄As₂O(001)", "family": "metals on semiconductors and insulators", "design": {"substrate": "Sr4As2O", "film": "V", "fit": 1}, "method": "One abrupt interface between two stoichiometric slabs in vacuum, at 0 K, with the film strained to the substrate. Indices are on the axes of each space group's standard setting. Each crystal was relaxed beforehand in r²SCAN+rVV10 in VASP. The learned potential PET-MAD ranked its faces and endings, and with D3 chose the arrangement, and but for magnetic metals and some other magnets set the film's thinning and inner displacements and each slab's far face, which DFT holds as they are. r²SCAN+rVV10 in our DFT code (PAW, 480 eV, dipole correction) relaxed up to 6 Å on each side of the interface, and the same atoms of each slab alone, for up to three pairs of endings. The values are those of the pair with the highest work of separation less the cost of its two cuts, which is the potential's less what the bare slabs gain in DFT. Band edges are those of the unstrained bulk crystals in HSE06, plus any spin–orbit shift from r²SCAN in VASP, lined up by the atoms' potentials in each slab's middle, and followed to the interface along any field there.", "check_against_measurements": {"summary": "The barriers were compared with published measurements on 249 pairs, whatever face was measured and with a pair's two barriers related by its measured gap, and were 0.45 eV off for electrons and 0.53 for holes (root mean square), with the largest misses on wide gaps. Their differences between two substrates under one metal beat predicting none, though for electrons only narrowly without the gaps of over 5 eV, but those between two metals on one substrate didn't: they were 0.44 eV off against 0.38, though 70% of those measured at 0.2 eV or more had the right sign. The works were compared with those of 62 pairs, mostly from liquid drops on ceramics or glass and then raised by 28% (the median by which the solid metals' calculated surface energies exceed their liquids' measured surface tensions), and were 0.76 J/m² too high on average, most of all on nitrides, SiC and diamond, and their differences were worse than predicting none (1.04 against 0.54 J/m²). The dipole is unchecked. Where two metals' barriers were calculated to differ by 0.65 eV or more, the measured difference was typically a third of that, so a ranking of metals is the calculation's, and may not hold in real contacts. The 25 electron barriers that were calculated at 0.6 eV or less, with 1.5 eV or more for holes, were 0.5 eV too low on average. About a fifth of the library was added after this comparison: most of its magnets, ordered alloys and semimetals, every crystal of over 24 atoms, and those with Pr, Nd or a noble gas. Eleven electron barriers with those metals, seven of them Cr's, were then 0.77 eV off, or 0.43 without Cr on BN, which was 2.2 eV too low. Three more were stopped unfinished.", "properties": {"electron barrier": {"bar": "missed, with an error in a change of substrate of 0.63 eV, against a bar of 0.40 and 1.31 for predicting no change", "least_change_taken_as_resolved": "0.65 eV"}, "hole barrier": {"bar": "missed, with an error in a change of substrate of 0.80 eV, against a bar of 0.40 and 1.71 for predicting no change", "least_change_taken_as_resolved": "0.8 eV"}}, "failed": {"a barrier's change between two metals on one substrate": "an error of 0.44 eV, against a bar of 0.40 and 0.38 for predicting no change", "work of separation": "an error in a change of 1.04 J/m², against a bar of 0.45 and 0.54 for predicting no change"}}, "known_limit": "Against measurements of liquid metals on crystals with a gap, this method's works of separation did worse than predicting no change. They are those of ideal, clean faces, and can be many times the measured ones, above all on diamond, SiC and nitrides. Our DFT code often warns that a k-mesh, which is shifted off Γ, lacks the crystal's symmetry. For 107 bulk crystals with that warning, the HSE06 gaps were within 0.1 eV of VASP's. Its effect on the slabs is untested.", "warnings": ["V is taken to have no magnetic order, and so has no spin here, whether or not r²SCAN would give it a moment.", "Nothing tests how far the two crystals would react in time, or whether this interface could be grown. Other faces, endings or oxygen contents can give very different values."], "caution": "Some of these results are doubtful; see the notes after them.", "substrate": {"formula": "Sr4As2O", "space_group": "I4/mmm", "lattice_lengths_A": [4.839, 4.839, 16.302], "face": "(001)", "cells_in_the_ending": 1, "outer_planes_before_relaxing": "Sr, As at 0.6 Å, Sr₂O at 2.8 Å", "on_the_relaxed_bare_face": "each element's outermost atom lies at a depth of 0.0 Å for Sr, 0.5 Å for As and 2.6 Å for O", "hse06_gap_eV": 1.75, "r2scan_rvv10_gap_without_spin_orbit_coupling_eV": 1.52, "spin_orbit_coupling_included": true, "bare_ionisation_energy_eV": 3.78, "bare_electron_affinity_eV": 2.03}, "film": {"formula": "V", "space_group": "Im-3m", "lattice_lengths_A": [2.979, 2.979, 2.979], "face": "(100)", "cells_in_the_ending": 1, "outer_planes_before_relaxing": "V, V at 1.5 Å, V at 3.0 Å", "note": "The lattice lengths are the unstrained crystal's, and the bare levels the strained film's.", "bare_work_function_eV": 3.74}, "fit": "5 cells of V(100) on 2 of Sr₄As₂O(001), with [012] along [1-10], in 46.8 Å² and 82 atoms; the film is strained by +2.7% and +2.7% in the plane and −2.6% along its normal", "values": {"electron_barrier_eV": -0.03, "hole_barrier_eV": 1.77, "work_of_separation_J_per_m2": 1.23, "shortest_distance_across_A": 2.64, "interface_dipole_eV": 1.74}, "standard_errors": {"electron_barrier_eV": 0.2, "hole_barrier_eV": 0.2, "interface_dipole_eV": 0.2}, "definitions": {"electron_barrier_eV": "The substrate's conduction edge less the Fermi level.", "hole_barrier_eV": "The Fermi level less the substrate's valence edge.", "work_of_separation_J_per_m2": "The energy to part the interface into two relaxed slabs, with the film still strained.", "shortest_distance_across_A": "The shortest distance between an atom of the substrate and one of the film.", "interface_dipole_eV": "How far joining raises the film's levels against the substrate's, from where a common vacuum level puts them.", "standard_errors": "Rough allowances for tied endings, a field in a slab, charge in r²SCAN's bands or a semimetal's gap on the k-mesh. They aren't statistical, and leave out the method's own error."}, "search": ["the learned potential PET-MAD, with D3's dispersion, relaxed 32 placings, and has a work of separation of 1.45 J/m² for this one", "Sr₄As₂O ends, before relaxing and in one cell of its face, in Sr, As at 0.6 Å, Sr₂O at 2.8 Å"], "other_endings": [], "bonding": "shortest distance across 2.64 Å (V–As, the film's atom first); contacts within 1.17 times their covalent radii and 0.7 Å of both atoms' shortest: V–As 10.7 per nm² at 2.64–2.98 Å, V–Sr 8.5 per nm² at 2.98–2.99 Å", "structure": {"cell_A": [[4.839, 4.839, 0.0], [-4.839, 4.839, 0.0], [0.0, 0.0, 48.0]], "symbols": "Sr As Sr Sr O As Sr Sr As Sr Sr O As Sr Sr As Sr Sr O As Sr Sr As Sr Sr O As Sr Sr As Sr Sr O As Sr Sr As Sr Sr O As Sr V V V V V V V V V V V V V V V V V V V V V V V V V V V V V V V V V V V V V V V V", "substrate_atoms": 42, "positions_from_the_learned_potential_A": [[0.0, 0.01, 7.12], [-2.42, 7.25, 7.65], [-2.42, 4.84, 9.85], [-0.0, 2.42, 9.85], [-0.0, 9.68, 9.72], [2.42, 2.42, 12.1], [4.84, 4.84, 12.71], [2.42, 2.42, 15.22], [0.0, 0.0, 15.83], [0.0, 2.42, 18.04], [-2.42, 4.84, 18.04], [2.42, 2.42, 18.04], [0.0, 0.0, 20.26], [2.42, 2.42, 20.87], [0.0, 0.0, 23.37], [2.42, 2.42, 23.98], [-2.42, 4.85, 26.15], [-0.02, 2.42, 26.14], [0.0, 9.68, 26.15], [2.4, 2.43, 28.82], [-0.01, 9.67, 28.81], [0.0, 4.85, 7.12], [2.42, 7.25, 7.65], [2.42, 4.84, 9.85], [-0.0, 7.26, 9.85], [-0.0, 4.84, 9.72], [2.42, 7.26, 12.1], [-0.0, 4.84, 12.71], [-2.42, 2.42, 15.22], [-0.0, 4.84, 15.83], [-0.0, 7.26, 18.04], [2.42, 4.84, 18.04], [2.42, 7.26, 18.04], [-0.0, 4.84, 20.26], [2.42, 7.26, 20.87], [0.0, 4.84, 23.37], [2.42, 7.26, 23.98], [2.42, 4.84, 26.14], [0.02, 7.26, 26.13], [0.0, 4.84, 26.15], [-2.41, 2.42, 28.3], [0.0, 4.85, 28.81], [-3.37, 4.37, 40.88], [-1.44, 5.35, 39.62], [-3.37, 4.38, 38.15], [0.5, 1.48, 36.67], [-3.37, 4.38, 35.25], [0.41, 1.47, 33.8], [-3.47, 4.35, 32.24], [0.6, 1.9, 31.03], [-0.47, 3.41, 40.88], [1.47, 4.38, 39.62], [-0.47, 3.41, 38.15], [-1.44, 5.35, 36.67], [-0.48, 3.4, 35.25], [-1.45, 5.27, 33.8], [-0.51, 3.48, 32.24], [-1.92, 5.44, 31.02], [0.5, 6.31, 40.88], [-2.4, 2.44, 39.62], [0.5, 6.32, 38.15], [-0.47, 8.26, 36.67], [0.5, 6.32, 35.25], [-0.41, 8.24, 33.79], [0.51, 6.22, 32.24], [-0.63, 7.78, 31.04], [3.4, 5.34, 40.88], [0.5, 1.48, 39.62], [3.4, 5.35, 38.15], [-2.4, 2.45, 36.67], [3.39, 5.35, 35.25], [-2.41, 2.43, 33.76], [3.46, 5.36, 32.24], [-2.42, 2.43, 30.81], [2.43, 2.44, 40.88], [-0.47, 8.25, 39.62], [2.43, 2.45, 38.15], [1.47, 4.38, 36.67], [2.43, 2.44, 35.31], [1.46, 4.45, 33.8], [2.42, 2.43, 32.58], [1.88, 4.21, 31.04]], "relaxed_positions_A": [[0.0, 0.01, 7.12], [-2.42, 7.25, 7.65], [-2.42, 4.84, 9.85], [-0.0, 2.42, 9.85], [-0.0, 9.68, 9.72], [2.42, 2.42, 12.1], [4.84, 4.84, 12.71], [2.42, 2.42, 15.22], [0.0, 0.0, 15.83], [0.0, 2.42, 18.04], [-2.42, 4.84, 18.04], [2.42, 2.42, 18.04], [0.0, 0.0, 20.26], [2.42, 2.42, 20.87], [0.0, 0.0, 23.37], [2.42, 2.42, 23.98], [-2.42, 4.84, 26.16], [-0.02, 2.42, 26.15], [-0.0, 9.68, 26.06], [2.41, 2.42, 28.76], [-0.01, 9.67, 28.87], [0.0, 4.85, 7.12], [2.42, 7.25, 7.65], [2.42, 4.84, 9.85], [-0.0, 7.26, 9.85], [-0.0, 4.84, 9.72], [2.42, 7.26, 12.1], [0.0, 4.84, 12.71], [-2.42, 2.42, 15.22], [0.0, 4.84, 15.83], [0.0, 7.26, 18.04], [2.42, 4.84, 18.04], [2.42, 7.26, 18.04], [0.0, 4.84, 20.26], [2.42, 7.26, 20.87], [0.0, 4.84, 23.37], [2.42, 7.26, 23.98], [2.42, 4.84, 26.15], [0.02, 7.26, 26.14], [-0.0, 4.84, 26.06], [-2.42, 2.42, 28.28], [0.0, 4.85, 28.87], [-3.37, 4.37, 40.85], [-1.44, 5.35, 39.59], [-3.37, 4.38, 38.12], [0.5, 1.48, 36.63], [-3.36, 4.37, 35.24], [0.41, 1.44, 33.82], [-3.47, 4.33, 32.3], [0.6, 1.9, 31.07], [-0.47, 3.41, 40.85], [1.47, 4.38, 39.59], [-0.47, 3.41, 38.12], [-1.43, 5.35, 36.63], [-0.48, 3.39, 35.24], [-1.43, 5.25, 33.81], [-0.52, 3.46, 32.3], [-1.92, 5.45, 31.07], [0.5, 6.31, 40.85], [-2.4, 2.44, 39.59], [0.5, 6.32, 38.12], [-0.47, 8.26, 36.63], [0.5, 6.33, 35.24], [-0.41, 8.26, 33.81], [0.51, 6.21, 32.3], [-0.63, 7.76, 31.08], [3.4, 5.34, 40.85], [0.5, 1.48, 39.59], [3.4, 5.35, 38.12], [-2.4, 2.45, 36.63], [3.38, 5.35, 35.24], [-2.42, 2.43, 33.75], [3.45, 5.35, 32.3], [-2.42, 2.42, 30.92], [2.44, 2.44, 40.85], [-0.47, 8.25, 39.59], [2.44, 2.45, 38.12], [1.47, 4.38, 36.63], [2.43, 2.44, 35.32], [1.43, 4.44, 33.81], [2.41, 2.42, 32.58], [1.9, 4.21, 31.08]], "largest_force_eV_per_A": 0.039}, "notes_on_the_results": {"warnings": ["The Fermi level has reached r²SCAN's own conduction band, whose carriers hold it back, so the barriers are less sure. The edges are read just behind the relaxed atoms.", "A negative barrier's size isn't reliable, since the edges were corrected after the charge had settled, and the k-mesh misses the band's extremum. It means that there is little or no barrier, and that the other is about the gap."]}, "run_times": ["structure search with the learned potential PET-MAD and D3 (82 atoms): 94 s on 16 vCPUs (AMD EPYC).", "r²SCAN+rVV10 potentials and edges of a bulk crystal in our DFT code (7 atoms): 9 s on 16 vCPUs (Intel Xeon).", "HSE06 band edges of a bulk crystal in our DFT code (7 atoms): 8 s on 16 vCPUs (AMD EPYC).", "r²SCAN+rVV10 relaxation of a slab in our DFT code, 3 runs (40 to 82 atoms): 39 to 330 s each on 16 vCPUs (Intel Xeon).", "r²SCAN+rVV10 single point of a slab in our DFT code, 3 runs (40 to 82 atoms): 100 to 350 s each on 16 vCPUs (Intel Xeon)."]}